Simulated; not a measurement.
{"material": "F-43m BAs(110) on I-42m Cu₂CdSiTe₄(110)", "family": "junctions of semiconductors and insulators", "design": {"substrate": "Cu2CdSiTe4", "film": "BAs", "fit": 1}, "method": "One abrupt interface between two stoichiometric slabs in vacuum, at 0 K, with the film strained to the substrate. Indices are on the axes of each space group's standard setting. Each crystal was relaxed beforehand in r²SCAN+rVV10 in VASP. The learned potential PET-MAD ranked its faces and endings, and with D3 chose the arrangement, and but for magnetic metals and some other magnets set the film's thinning and inner displacements and each slab's far face, which DFT holds as they are. r²SCAN+rVV10 in our DFT code (PAW, 480 eV, dipole correction) relaxed up to 6 Å on each side of the interface, and the same atoms of each slab alone, for up to three pairs of endings. The values are those of the pair with the highest work of separation less the cost of its two cuts, which is the potential's less what the bare slabs gain in DFT. Band edges are those of the unstrained bulk crystals in HSE06, plus any spin–orbit shift from r²SCAN in VASP, lined up by the atoms' potentials in each slab's middle, and followed to the interface along any field there.", "check_against_measurements": {"summary": "The valence offsets were compared with published measurements on 103 pairs, whatever face was measured, and the conduction offsets on 40, many of them derived from measured gaps. They were 0.91 and 0.93 eV off (root mean square). Half of the valence offsets were within 0.38 eV, but 19 missed by over 1 eV, and the worst by 3.9 eV. Sorted afterwards, those with a face that is said to be made neutral by a partly filled plane, or with a warning of a field, did no better than predicting no change, and those with a gap of over 6 eV were about 1.2 eV off. The work and the dipole are unchecked. About a fifth of the library was added after this comparison: most of its magnets, ordered alloys and semimetals, every crystal of over 24 atoms, and those with Pr, Nd or a noble gas.", "properties": {"valence offset": {"bar": "missed, with a mean error in a change of 0.92 eV, against a bar of 0.35 and 1.76 for predicting no change", "least_change_taken_as_resolved": "0.95 eV"}, "conduction offset": {"bar": "missed, with a mean error in a change of 0.70 eV, against a bar of 0.35 and 1.42 for predicting no change", "least_change_taken_as_resolved": "0.95 eV"}}}, "known_limit": "Our DFT code often warns that a k-mesh, which is shifted off Γ, lacks the crystal's symmetry. For 107 bulk crystals with that warning, the HSE06 gaps were within 0.1 eV of VASP's. Its effect on the slabs is untested.", "warnings": ["Nothing tests how far the two crystals would react in time, or whether this interface could be grown. Other faces, endings or oxygen contents can give very different values."], "caution": "Some of these results are doubtful; see the notes after them.", "substrate": {"formula": "Cu2CdSiTe4", "space_group": "I-42m", "lattice_lengths_A": [6.119, 6.119, 11.788], "face": "(110)", "cells_in_the_ending": 1, "outer_planes_before_relaxing": "CuTe, CdSiTe₂ at 2.2 Å (the cut goes through a plane of Cu₂Te₂, and leaves it partly filled, with CuTe)", "on_the_relaxed_bare_face": "each element's outermost atom lies at a depth of 0.0 Å for Te, 0.8 Å for Cu, 2.1 Å for Si and 2.8 Å for Cd", "hse06_gap_eV": 1.14, "r2scan_rvv10_gap_without_spin_orbit_coupling_eV": 0.75, "spin_orbit_coupling_included": true, "bare_ionisation_energy_eV": 5.28, "bare_electron_affinity_eV": 4.14}, "film": {"formula": "BAs", "space_group": "F-43m", "lattice_lengths_A": [4.78, 4.78, 4.78], "face": "(110)", "cells_in_the_ending": 1, "outer_planes_before_relaxing": "BAs, BAs at 1.7 Å", "on_the_relaxed_bare_face": "each element's outermost atom lies at a depth of 0.0 Å for As and 0.5 Å for B", "note": "The lattice lengths are the unstrained crystal's, and the bare levels the strained film's.", "hse06_gap_eV": 1.75, "r2scan_rvv10_gap_without_spin_orbit_coupling_eV": 1.34, "spin_orbit_coupling_included": true, "bare_ionisation_energy_eV": 5.61, "bare_electron_affinity_eV": 3.85}, "fit": "6 cells of BAs(110) on 2 of Cu₂CdSiTe₄(110), with [1-1-1] along [1-10], in 102.0 Å² and 264 atoms; the film is strained by +4.5% and +0.7% in the plane and −0.4% along its normal", "values": {"valence_offset_eV": -0.22, "conduction_offset_eV": 0.4, "work_of_separation_J_per_m2": 0.59, "shortest_distance_across_A": 2.12, "interface_dipole_eV": 0.12, "alignment": "straddling (type I), with the lower conduction edge in Cu₂CdSiTe₄ and the higher valence edge in Cu₂CdSiTe₄"}, "standard_errors": {}, "definitions": {"valence_offset_eV": "The film's valence edge less the substrate's.", "conduction_offset_eV": "The film's conduction edge less the substrate's.", "work_of_separation_J_per_m2": "The energy to part the interface into two relaxed slabs, with the film still strained.", "shortest_distance_across_A": "The shortest distance between an atom of the substrate and one of the film.", "interface_dipole_eV": "How far joining raises the film's levels against the substrate's, from where a common vacuum level puts them."}, "search": ["the learned potential PET-MAD, with D3's dispersion, relaxed 32 placings, and has a work of separation of 0.65 J/m² for this one", "Cu₂CdSiTe₄ ends, before relaxing and in one cell of its face, in CuTe, CdSiTe₂ at 2.2 Å (the cut goes through a plane of Cu₂Te₂, and leaves it partly filled, with CuTe)", "BAs ends, before relaxing and in one cell of its face, in BAs, BAs at 1.7 Å"], "other_endings": [], "bonding": "shortest distance across 2.12 Å (B–Cu, the film's atom first); contacts within 1.17 times their covalent radii and 0.7 Å of both atoms' shortest: B–Cu 2.0 per nm² at 2.12–2.16 Å, B–Te 2.0 per nm² at 2.25–2.32 Å, As–Cu 3.9 per nm² at 2.34–2.50 Å, As–Cd 1.0 per nm² at 2.85 Å", "structure": {"cell_A": [[5.121, 6.976, 0.0], [-9.502, 6.976, 0.0], [0.0, 0.0, 64.0]], "symbols": "Cu Te Cd Si Te Te Te Cu Cu Te Cd Si Te Te Te Cu Cu Te Cd Si Te Te Te Cu Cu Te Cd Si Te Te Te Cu Cu Te Cd Si Te Te Te Cu Cu Te Cd Si Te Te Te Cu Cu Te Cd Si Te Te Te Cu Cu Te Cd Si Te Te Te Cu Cu Te Cd Si Te Te Te Cu Cu Te Cd Si Te Te Te Cu Cu Te Cd Si Te Te Te Cu Cu Te Cd Si Te Te Te Cu B As B As B As B As B As B As B As B As B As B As B As B As B As B As B As B As B As B As B As B As B As B As B As B As B As B As B As B As B As B As B As B As B As B As B As B As B As B As B As B As B As B As B As B As B As B As B As B As B As B As B As B As B As B As B As B As B As B As B As B As B As B As B As B As B As B As B As B As B As B As B As B As B As B As B As B As B As B As B As B As B As B As B As B As", "substrate_atoms": 96, "positions_from_the_learned_potential_A": [[-5.2, 7.5, 8.14], [-2.98, 7.97, 7.33], [-6.4, 10.38, 10.14], [-2.2, 6.98, 9.44], [-7.03, 7.69, 9.72], [-4.03, 11.44, 9.27], [-3.38, 7.93, 11.52], [-3.44, 10.53, 11.6], [-5.72, 6.96, 11.81], [1.24, 4.43, 11.95], [-2.19, 6.98, 13.9], [2.56, 3.49, 13.9], [-4.48, 11.12, 13.9], [-6.83, 7.92, 13.9], [1.28, 4.43, 15.89], [-5.85, 6.98, 16.07], [-3.29, 10.46, 16.07], [-3.47, 7.92, 16.24], [2.56, 3.49, 18.23], [-2.19, 6.98, 18.23], [-7.04, 7.64, 18.23], [-4.27, 11.41, 18.23], [-3.47, 7.92, 20.22], [-3.29, 10.46, 20.39], [-5.85, 6.98, 20.39], [1.28, 4.43, 20.57], [-2.19, 6.98, 22.56], [2.56, 3.49, 22.56], [-4.48, 11.12, 22.56], [-6.83, 7.92, 22.56], [1.28, 4.43, 24.54], [-5.85, 6.98, 24.72], [-3.29, 10.46, 24.72], [-3.47, 7.92, 24.9], [2.56, 3.49, 26.88], [-2.19, 6.98, 26.88], [-7.04, 7.64, 26.88], [-4.27, 11.41, 26.88], [-3.46, 7.88, 28.89], [-3.44, 10.45, 29.11], [-5.77, 6.8, 28.89], [1.29, 4.61, 29.17], [-9.01, 7.12, 31.87], [-6.89, 10.44, 30.99], [-4.52, 11.29, 31.28], [-6.47, 7.99, 30.98], [0.97, 3.45, 32.89], [-2.58, 4.81, 33.2], [2.11, 7.5, 8.14], [-0.79, 0.99, 7.33], [-4.21, 3.41, 10.14], [5.11, 6.98, 9.44], [0.28, 7.69, 9.72], [-1.84, 4.47, 9.27], [-1.19, 0.95, 11.52], [-1.25, 3.55, 11.6], [1.59, 6.96, 11.81], [-0.95, 11.4, 11.95], [5.12, 6.98, 13.9], [0.37, 10.46, 13.9], [-2.29, 4.15, 13.9], [0.48, 7.92, 13.9], [-0.91, 11.41, 15.89], [1.47, 6.98, 16.07], [-1.1, 3.49, 16.07], [-1.28, 0.94, 16.24], [-4.75, 3.49, 18.23], [5.12, 6.98, 18.23], [0.27, 7.64, 18.23], [-2.08, 4.43, 18.23], [3.84, 7.92, 20.22], [-1.1, 3.49, 20.39], [1.47, 6.98, 20.39], [-6.03, 4.43, 20.57], [5.12, 6.98, 22.56], [0.37, 10.46, 22.56], [-2.29, 4.15, 22.56], [0.48, 7.92, 22.56], [-6.03, 4.43, 24.54], [1.47, 6.98, 24.72], [-1.1, 3.49, 24.72], [3.84, 7.92, 24.9], [-4.75, 3.49, 26.88], [-0.0, 0.0, 26.88], [0.27, 7.64, 26.88], [-2.08, 4.43, 26.88], [3.99, 7.8, 29.06], [-0.89, 3.34, 28.89], [1.43, 7.22, 29.21], [-1.05, 11.29, 29.09], [-2.12, 6.81, 31.15], [0.15, 10.49, 31.16], [-2.47, 3.99, 30.92], [0.4, 7.98, 31.5], [-6.19, 5.17, 32.63], [-4.18, 9.55, 33.05], [-1.9, 8.37, 56.18], [-3.24, 6.85, 56.67], [-4.38, 10.35, 54.9], [-2.37, 9.83, 54.9], [-2.0, 8.6, 53.2], [-3.27, 6.87, 53.21], [-2.92, 5.7, 51.53], [-2.36, 9.79, 51.53], [-2.0, 8.61, 49.85], [-3.28, 6.88, 49.85], [-2.92, 5.7, 48.16], [-2.36, 9.79, 48.16], [-2.0, 8.61, 46.48], [-3.28, 6.88, 46.48], [-4.38, 10.35, 44.8], [-2.36, 9.79, 44.8], [-2.0, 8.61, 43.12], [-3.28, 6.88, 43.12], [-2.92, 5.7, 41.43], [-2.36, 9.79, 41.43], [-2.0, 8.61, 39.75], [-3.28, 6.88, 39.75], [-2.93, 5.7, 38.09], [-2.37, 9.79, 38.07], [-2.02, 8.59, 36.4], [-3.32, 6.93, 36.41], [-2.88, 5.53, 35.08], [-2.33, 9.69, 34.67], [2.85, 4.88, 56.18], [1.52, 3.36, 56.67], [0.37, 6.86, 54.9], [2.38, 6.34, 54.9], [2.75, 5.11, 53.2], [1.48, 3.38, 53.21], [-7.67, 9.19, 51.53], [2.39, 6.3, 51.53], [2.75, 5.12, 49.85], [1.47, 3.39, 49.85], [-7.67, 9.19, 48.16], [2.39, 6.3, 48.16], [2.75, 5.12, 46.48], [1.47, 3.39, 46.48], [0.37, 6.87, 44.8], [2.39, 6.3, 44.8], [2.75, 5.12, 43.12], [1.47, 3.39, 43.12], [-7.67, 9.19, 41.43], [2.39, 6.3, 41.43], [2.75, 5.12, 39.75], [1.47, 3.39, 39.75], [-7.66, 9.18, 38.07], [2.4, 6.29, 38.07], [2.74, 5.12, 36.38], [1.48, 3.4, 36.39], [-7.71, 9.22, 34.7], [2.43, 6.3, 34.59], [1.39, 9.53, 56.18], [0.06, 8.01, 56.67], [-1.09, 11.51, 54.9], [-4.2, 4.01, 54.9], [1.29, 9.76, 53.2], [0.02, 8.03, 53.21], [0.37, 6.87, 51.53], [-4.19, 3.97, 51.53], [1.29, 9.77, 49.85], [0.01, 8.04, 49.85], [0.37, 6.87, 48.16], [-4.19, 3.97, 48.16], [1.29, 9.77, 46.48], [0.01, 8.04, 46.48], [-1.09, 11.52, 44.8], [-4.19, 3.97, 44.8], [1.29, 9.77, 43.12], [0.01, 8.04, 43.12], [0.37, 6.87, 41.43], [-4.19, 3.97, 41.43], [1.29, 9.77, 39.75], [0.01, 8.04, 39.75], [0.38, 6.85, 38.09], [-4.2, 3.98, 38.1], [1.32, 9.75, 36.47], [0.01, 8.09, 36.43], [0.51, 6.7, 35.09], [-4.12, 3.89, 34.8], [-3.36, 13.02, 56.18], [-4.7, 11.5, 56.67], [3.66, 8.03, 54.9], [-8.95, 7.5, 54.9], [-3.46, 13.25, 53.2], [-4.73, 11.52, 53.21], [-4.38, 10.35, 51.53], [-8.94, 7.46, 51.53], [-3.46, 13.26, 49.85], [-4.74, 11.53, 49.85], [-4.38, 10.35, 48.16], [-8.94, 7.46, 48.16], [-3.46, 13.26, 46.48], [-4.74, 11.53, 46.48], [3.66, 8.03, 44.8], [-8.94, 7.46, 44.8], [-3.46, 13.26, 43.12], [-4.74, 11.53, 43.12], [-4.38, 10.35, 41.43], [-8.94, 7.46, 41.43], [-3.46, 13.26, 39.75], [-4.74, 11.53, 39.75], [-4.38, 10.36, 38.07], [-8.93, 7.45, 38.05], [-3.45, 13.25, 36.34], [-4.74, 11.58, 36.36], [-4.31, 10.15, 35.04], [-8.96, 7.49, 34.62], [-0.44, 3.72, 56.18], [-1.77, 2.2, 56.67], [-2.92, 5.7, 54.9], [-0.91, 5.18, 54.9], [-0.54, 3.95, 53.2], [-1.81, 2.22, 53.21], [3.66, 8.03, 51.53], [-0.9, 5.14, 51.53], [-0.54, 3.96, 49.85], [-1.82, 2.23, 49.85], [3.66, 8.03, 48.16], [-0.9, 5.14, 48.16], [-0.54, 3.96, 46.48], [-1.82, 2.23, 46.48], [-2.92, 5.7, 44.8], [-0.9, 5.14, 44.8], [-0.54, 3.96, 43.12], [-1.82, 2.23, 43.12], [3.66, 8.03, 41.43], [-0.9, 5.14, 41.43], [-0.54, 3.96, 39.75], [-1.82, 2.23, 39.75], [3.68, 8.0, 38.09], [-0.9, 5.14, 38.09], [-0.51, 3.95, 36.44], [-1.81, 2.26, 36.43], [3.71, 7.82, 35.09], [-0.87, 5.22, 34.82], [-5.19, 7.2, 56.18], [-6.53, 5.68, 56.67], [-7.67, 9.19, 54.9], [-5.66, 8.66, 54.9], [-5.29, 7.44, 53.2], [-6.56, 5.71, 53.21], [-1.09, 11.52, 51.53], [-5.65, 8.62, 51.53], [-5.29, 7.45, 49.85], [-6.57, 5.72, 49.85], [-1.09, 11.52, 48.16], [-5.65, 8.62, 48.16], [-5.29, 7.45, 46.48], [-6.57, 5.72, 46.48], [-7.67, 9.19, 44.8], [-5.65, 8.62, 44.8], [-5.29, 7.45, 43.12], [-6.57, 5.72, 43.12], [-1.09, 11.52, 41.43], [-5.65, 8.62, 41.43], [-5.29, 7.45, 39.75], [-6.57, 5.72, 39.75], [-1.1, 11.52, 38.05], [-5.66, 8.61, 38.07], [-5.33, 7.44, 36.36], [-6.57, 5.7, 36.31], [-1.01, 11.37, 34.74], [-5.68, 8.63, 34.67]], "relaxed_positions_A": [[-5.2, 7.5, 8.14], [-2.98, 7.97, 7.33], [-6.4, 10.38, 10.14], [-2.2, 6.98, 9.44], [-7.03, 7.69, 9.72], [-4.03, 11.44, 9.27], [-3.38, 7.93, 11.52], [-3.44, 10.53, 11.6], [-5.72, 6.96, 11.81], [1.24, 4.43, 11.95], [-2.19, 6.98, 13.9], [2.56, 3.49, 13.9], [-4.48, 11.12, 13.9], [-6.83, 7.92, 13.9], [1.28, 4.43, 15.89], [-5.85, 6.98, 16.07], [-3.29, 10.46, 16.07], [-3.47, 7.92, 16.24], [2.56, 3.49, 18.23], [-2.19, 6.98, 18.23], [-7.04, 7.64, 18.23], [-4.27, 11.41, 18.23], [-3.47, 7.92, 20.22], [-3.29, 10.46, 20.39], [-5.85, 6.98, 20.39], [1.28, 4.43, 20.57], [-2.19, 6.98, 22.56], [2.56, 3.49, 22.56], [-4.48, 11.12, 22.56], [-6.83, 7.92, 22.56], [1.28, 4.43, 24.54], [-5.85, 6.98, 24.72], [-3.29, 10.46, 24.72], [-3.47, 7.92, 24.9], [2.56, 3.49, 26.88], [-2.19, 6.98, 26.88], [-7.04, 7.64, 26.88], [-4.27, 11.41, 26.88], [-3.51, 7.93, 28.83], [-3.48, 10.51, 29.16], [-5.8, 6.79, 28.9], [1.29, 4.6, 29.18], [-9.05, 7.33, 31.78], [-6.87, 10.42, 30.99], [-4.53, 11.35, 31.36], [-6.36, 7.98, 31.03], [0.97, 3.39, 32.9], [-2.51, 4.62, 33.27], [2.11, 7.5, 8.14], [-0.79, 0.99, 7.33], [-4.21, 3.41, 10.14], [5.11, 6.98, 9.44], [0.28, 7.69, 9.72], [-1.84, 4.47, 9.27], [-1.19, 0.95, 11.52], [-1.25, 3.55, 11.6], [1.59, 6.96, 11.81], [-0.95, 11.4, 11.95], [5.12, 6.98, 13.9], [0.37, 10.46, 13.9], [-2.29, 4.15, 13.9], [0.48, 7.92, 13.9], [-0.91, 11.41, 15.89], [1.47, 6.98, 16.07], [-1.1, 3.49, 16.07], [-1.28, 0.94, 16.24], [-4.75, 3.49, 18.23], [5.12, 6.98, 18.23], [0.27, 7.64, 18.23], [-2.08, 4.43, 18.23], [3.84, 7.92, 20.22], [-1.1, 3.49, 20.39], [1.47, 6.98, 20.39], [-6.03, 4.43, 20.57], [5.12, 6.98, 22.56], [0.37, 10.46, 22.56], [-2.29, 4.15, 22.56], [0.48, 7.92, 22.56], [-6.03, 4.43, 24.54], [1.47, 6.98, 24.72], [-1.1, 3.49, 24.72], [3.84, 7.92, 24.9], [-4.75, 3.49, 26.88], [0.0, 0.0, 26.88], [0.27, 7.64, 26.88], [-2.08, 4.43, 26.88], [3.99, 7.82, 29.06], [-0.9, 3.36, 28.89], [1.44, 7.2, 29.2], [-1.05, 11.29, 29.1], [-1.93, 6.87, 30.88], [0.17, 10.55, 31.17], [-2.45, 4.09, 30.9], [0.5, 8.03, 31.5], [-6.28, 5.14, 32.67], [-4.22, 9.51, 33.04], [-1.93, 8.34, 56.2], [-3.26, 6.82, 56.7], [-4.4, 10.33, 54.92], [-2.39, 9.8, 54.92], [-2.02, 8.58, 53.23], [-3.29, 6.85, 53.23], [-2.94, 5.68, 51.56], [-2.38, 9.76, 51.56], [-2.03, 8.59, 49.87], [-3.3, 6.86, 49.87], [-2.94, 5.68, 48.19], [-2.38, 9.76, 48.19], [-2.03, 8.59, 46.51], [-3.3, 6.86, 46.51], [-4.4, 10.33, 44.82], [-2.38, 9.76, 44.82], [-2.03, 8.59, 43.14], [-3.3, 6.86, 43.14], [-2.94, 5.68, 41.46], [-2.38, 9.76, 41.46], [-2.03, 8.59, 39.78], [-3.3, 6.86, 39.78], [-2.95, 5.68, 38.1], [-2.39, 9.78, 38.09], [-2.04, 8.58, 36.44], [-3.35, 6.94, 36.44], [-2.88, 5.46, 35.23], [-2.33, 9.65, 34.67], [2.83, 4.85, 56.2], [1.49, 3.34, 56.7], [0.35, 6.84, 54.92], [2.36, 6.32, 54.92], [2.73, 5.09, 53.23], [1.46, 3.36, 53.23], [-7.69, 9.17, 51.56], [2.37, 6.28, 51.56], [2.73, 5.1, 49.87], [1.45, 3.37, 49.87], [-7.69, 9.17, 48.19], [2.37, 6.28, 48.19], [2.73, 5.1, 46.51], [1.45, 3.37, 46.51], [0.35, 6.84, 44.82], [2.37, 6.28, 44.82], [2.73, 5.1, 43.14], [1.45, 3.37, 43.14], [-7.69, 9.17, 41.46], [2.37, 6.28, 41.46], [2.73, 5.1, 39.78], [1.45, 3.37, 39.78], [-7.68, 9.17, 38.1], [2.37, 6.26, 38.09], [2.72, 5.09, 36.41], [1.47, 3.36, 36.41], [-7.71, 9.19, 34.73], [2.41, 6.25, 34.62], [1.37, 9.51, 56.2], [0.03, 7.99, 56.7], [-1.11, 11.49, 54.92], [-4.22, 3.99, 54.92], [1.27, 9.74, 53.23], [-0.0, 8.01, 53.23], [0.35, 6.84, 51.56], [-4.22, 3.95, 51.56], [1.27, 9.75, 49.87], [-0.01, 8.02, 49.87], [0.35, 6.84, 48.19], [-4.22, 3.95, 48.19], [1.27, 9.75, 46.51], [-0.01, 8.02, 46.51], [-1.11, 11.49, 44.82], [-4.22, 3.95, 44.82], [1.27, 9.75, 43.14], [-0.01, 8.02, 43.14], [0.35, 6.84, 41.46], [-4.22, 3.95, 41.46], [1.27, 9.75, 39.78], [-0.01, 8.02, 39.78], [0.36, 6.82, 38.12], [-4.22, 3.96, 38.12], [1.31, 9.72, 36.51], [-0.01, 8.07, 36.46], [0.49, 6.67, 35.15], [-4.14, 3.87, 34.82], [-3.39, 12.99, 56.2], [-4.72, 11.47, 56.7], [3.64, 8.0, 54.92], [-8.97, 7.48, 54.92], [-3.48, 13.23, 53.23], [-4.75, 11.5, 53.23], [-4.4, 10.33, 51.56], [-8.97, 7.44, 51.56], [-3.49, 13.24, 49.87], [-4.76, 11.51, 49.87], [-4.4, 10.33, 48.19], [-8.97, 7.44, 48.19], [-3.49, 13.24, 46.51], [-4.76, 11.51, 46.51], [3.64, 8.01, 44.82], [-8.97, 7.44, 44.82], [-3.49, 13.24, 43.14], [-4.76, 11.51, 43.14], [-4.4, 10.33, 41.46], [-8.97, 7.44, 41.46], [-3.49, 13.24, 39.78], [-4.76, 11.51, 39.78], [-4.4, 10.33, 38.09], [-8.94, 7.43, 38.08], [-3.48, 13.23, 36.37], [-4.76, 11.55, 36.39], [-4.32, 10.11, 35.07], [-8.97, 7.46, 34.63], [-0.46, 3.69, 56.2], [-1.8, 2.17, 56.7], [-2.94, 5.68, 54.92], [-0.93, 5.15, 54.92], [-0.56, 3.93, 53.23], [-1.83, 2.2, 53.23], [3.64, 8.01, 51.56], [-0.92, 5.11, 51.56], [-0.56, 3.94, 49.87], [-1.84, 2.21, 49.87], [3.64, 8.01, 48.19], [-0.92, 5.11, 48.19], [-0.56, 3.94, 46.51], [-1.84, 2.21, 46.51], [-2.94, 5.68, 44.82], [-0.92, 5.11, 44.82], [-0.56, 3.94, 43.14], [-1.84, 2.21, 43.14], [3.64, 8.01, 41.46], [-0.92, 5.11, 41.46], [-0.56, 3.94, 39.78], [-1.84, 2.21, 39.78], [3.67, 7.97, 38.12], [-0.93, 5.11, 38.11], [-0.52, 3.89, 36.48], [-1.82, 2.23, 36.46], [3.71, 7.77, 35.13], [-0.91, 5.18, 34.89], [-5.22, 7.18, 56.2], [-6.55, 5.66, 56.7], [-7.69, 9.17, 54.92], [-5.68, 8.64, 54.92], [-5.31, 7.42, 53.23], [-6.58, 5.69, 53.23], [-1.11, 11.49, 51.56], [-5.68, 8.6, 51.56], [-5.32, 7.42, 49.87], [-6.59, 5.69, 49.87], [-1.11, 11.49, 48.19], [-5.68, 8.6, 48.19], [-5.32, 7.42, 46.51], [-6.59, 5.69, 46.51], [-7.69, 9.17, 44.82], [-5.68, 8.6, 44.82], [-5.32, 7.42, 43.14], [-6.59, 5.69, 43.14], [-1.11, 11.49, 41.46], [-5.68, 8.6, 41.46], [-5.32, 7.42, 39.78], [-6.59, 5.69, 39.78], [-1.12, 11.51, 38.07], [-5.69, 8.6, 38.09], [-5.35, 7.44, 36.4], [-6.59, 5.68, 36.35], [-1.04, 11.35, 34.78], [-5.69, 8.59, 34.67]], "largest_force_eV_per_A": 0.064}, "notes_on_the_results": {"warnings": ["Cu₂CdSiTe₄'s bare levels, and so the dipole, are those of its partly filled plane, and may be far from a real surface's. So may the line-up, where the crystals hardly bond.", "The joined cell has rearranged, moving an atom of Cu in Cu₂CdSiTe₄ by 1.8 Å, and another search could end elsewhere.", "The crystals have begun to react or mix, and the values include that. These atoms have lost at least half of their shortest bonds to their own crystal, and are bonded to the other: 2 Te of Cu₂CdSiTe₄ (from Cu to B) and 1 Cu of Cu₂CdSiTe₄ (from Te to B)."]}, "run_times": ["structure search with the learned potential PET-MAD and D3 (264 atoms): 728 s on 16 vCPUs (AMD EPYC).", "r²SCAN+rVV10 potentials and edges of a bulk crystal in our DFT code, 2 runs (2 to 8 atoms): 4 to 8 s each on 16 vCPUs (AMD EPYC).", "HSE06 band edges of a bulk crystal in our DFT code, 2 runs (2 to 8 atoms): 8 to 15 s each on 16 vCPUs (AMD EPYC, Intel Xeon).", "r²SCAN+rVV10 relaxation of a slab in our DFT code, 3 runs (96 to 264 atoms): 178 to 1,671 s each on 16 vCPUs (AMD EPYC, Intel Xeon).", "r²SCAN+rVV10 single point of a slab in our DFT code, 3 runs (96 to 264 atoms): 162 to 1,225 s each on 16 vCPUs (AMD EPYC, Intel Xeon)."]}